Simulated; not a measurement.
{"formula": "Sr2Ti7O16", "space_group": "R-3", "property": "a calculation that gave no result", "of": {"calculation": "a search for hops in a learned potential", "settings": {"ion": "O", "by": "interstitial"}}, "method": {"name": "a search for hops in a learned potential, for the crystal as relaxed in r²SCAN", "program": "UPET 0.3.1, and the DFT code"}, "notes": ["The remaining notes are on the crystal's structure and ground state.", "The gap in r²SCAN is typically 20 to 30% too narrow, by our tests."], "structure": {"cell": {"a": 6.094, "c": 25.025}, "sites": [["Sr", "6c", 0, 0, 0.3333], ["Ti", "3a", 0, 0, 0], ["Ti", "18f", 0.0007, 0.3731, 0.8831], ["O", "6c", 0, 0, 0.2323], ["O", "6c", 0, 0, 0.4322], ["O", "18f", 0.0059, 0.2699, 0.9551], ["O", "18f", 0.0171, 0.2837, 0.1373]], "relaxed_in": "r²SCAN", "starting_structure": "a guess, made by putting other elements into a known structure and scaling its cell"}, "ground_state": {"method": "r²SCAN", "program": "dft", "energy_above_hull_meV_per_atom": 69, "magnetic_order": "none"}, "notes_on_the_results": {"notes": ["No barrier is given for interstitial O, since the search in the learned potential failed to reach the saddle of a hop that may decide the barrier, and a second search, in PET-OMat, gave no sound path either. So DFT had no sound path to calculate. The search ran in the learned potential PET-MAD, in a supercell of 100 atoms that repeats every 10.9 Å, with the crystal's lattice held. The interstitial and its saddles were then relaxed again in a cell of 200 atoms (12.2 Å), whose energies are given. The potential has no notion of charge. The interstitial can rest in several forms. Form A is at (0.08, 0.36, 0.29), with 1 Ti at 1.93 Å and 1 O at 1.43 Å. Form B, which is 0.11 eV higher, is at (0.54, 0.09, 0.28), with 2 Ti at 2.04 to 2.10 Å and 1 O at 1.43 Å. Form C, which is 0.20 eV higher, is at (0.26, 0.15, 0.06), with 2 Ti at 2.03 to 2.07 Å and 1 O at 1.42 Å. Form D, which is 0.20 eV higher, is at (0.11, 0.27, 0.15), with 2 Ti at 1.90 to 2.02 Å and 1 O at 1.40 Å. Form G, which is 0.30 eV higher, is at (0.34, 0.08, 0.32), with 1 Ti at 1.95 Å and 1 O at 1.42 Å. Form E is 0.28 eV higher, F is 0.28 eV higher and H is 0.42 eV higher. Energies are counted from the interstitial's lowest form. The interstitial's lowest hops are one from form A to form B, in which 2 atoms move together, by 0.83 and 0.82 Å, with its saddle at 0.17 eV; one from form B to form G, in which 2 atoms move together, by 0.82 and 0.77 Å, at 0.36 eV; one from form B to form C, in which 2 atoms move together, by 0.82 and 0.76 Å, at 0.46 eV; one from form A to form G, in which 2 atoms move together, by 0.83 and 0.77 Å, at 0.49 eV; one from form C to form G, in which 2 atoms move together, by 0.77 and 0.76 Å, at 0.60 eV in the smaller cell. A saddle that is given only for the smaller cell couldn't be followed into the larger. Of 80 candidate hops, 12 were followed to a saddle, and 4 of those proved to be several hops in a row. Halfway along, and roughly relaxed by the potential in the smaller cell, 5 hops whose saddles weren't reached lie at 0.38 eV, 0.41 eV, 0.55 eV, 0.58 eV and 0.60 eV. The search broke down there, so that is no result. 4 of their bands had their highest images at 24.29 eV, 25.19 eV, 1.97 eV and 27.13 eV when given up, which is no result either. The search was then repeated with PET-OMat as the potential. As the potential relaxes them, without DFT, the hops that it followed to a saddle cross the crystal in the ab plane at 0.80 eV, which is at best an upper limit. That figure doesn't count as a value. Halfway along, and roughly relaxed by the potential in the smaller cell, 5 hops whose saddles weren't reached lie at 0.32 eV, 0.33 eV, 0.39 eV, 0.47 eV and 0.49 eV. The search broke down there, so that is no result. 3 of their bands had their highest images at 16.63 eV, 23.35 eV and 6.90 eV when given up, which is no result either. Every barrier, place, length and energy here, but the perfect crystal's, comes from structures that the learned potential relaxed and DFT didn't. Fixed settings of the search for hops, unless a run says otherwise: BFGS relaxes the defect's forms to 0.015 eV/Å or for 150 steps, whichever comes first. Each hop is first relaxed halfway along, in up to 5 of the roomiest ways past the atoms in between. Only hops that may bear on a barrier, and a few more, get a band, by one of those ways. Another way gets one only if its middle lies below that band's top, so a lower way can be missed. A band starts with 5 to 9 images between its ends, and has springs of 1 eV/Å² and the improved tangent. FIRE moves it to 0.3 eV/Å or for 25 steps, and then, with its top image climbing and looser limits for the others, to 0.04 eV/Å or for 80 steps. A band that passes a resting place is split there. A top image that hasn't settled is then moved on its own, by BFGS. A hop is given up if its ends relax to other places, if over 0.12 eV/Å is left on its top image, or if an atom jumps over 2.2 Å between images. In a larger cell BFGS relaxes each form and saddle to 0.01 eV/Å or for 110 steps, with a saddle kept from moving along its unstable mode, or along its band if none is found. It counts as lost there if its fastest atom's distance to one of its 4 nearest neighbours changes by over 0.3 Å. Any band still running 120 minutes into the search is stopped, and so is any relaxation at 180 minutes. Fixed settings of the denser bands in PET-MAD: up to 12 hops that still have no saddle, and may decide the easiest path or the barrier that was asked for, get such bands from two starts, and keep the lower. Those have 7 to 35 images between their ends, whatever number the run has set, and springs of 5 eV/Å². FIRE moves them whole for up to 250 steps, and only then do their top images climb, by BFGS. They are given up 220 minutes into the search, and in this potential the search's other two limits on time are 180 minutes longer than usual. Within one search, any second potential only recalculates the energies, with no atom moved, and its figures aren't given here."]}, "run_times": {"this_calculation": ["The learned potential PET-MAD, relaxations and nudged elastic bands for an interstitial's hops, then single points of the smaller cell in PET-OMat (101 atoms, at least 12 paths, minima and saddles relaxed again with 201 atoms): 5.1 h on 16 vCPUs (AMD EPYC).", "The learned potential PET-OMat, relaxations and nudged elastic bands for an interstitial's hops, then single points of the smaller cell in PET-MAD (101 atoms, at least 23 paths, minima and saddles relaxed again with 201 atoms): 4.3 h on 16 vCPUs (Intel Xeon).", "Together these used 151 vCPU-hours."]}}